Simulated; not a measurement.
{"series": "The ideal strength of diamond-cubic Si in tension along [1 1 1], by its share of Sn on Si sites", "what_changes": "the guest's share, in an ordered cell", "about": "These values are gathered from the members' own records, and the series may have further members that aren't given here. A pair of members is compared in the methods that have both. The methods disagree on it if two put it in opposite orders, each by more than any stated margin, and it's otherwise too close to tell if one is within that margin. Signs are counted likewise. A percentage is null where the mean size is within the margin. Agreement between methods doesn't show that they're right.", "quantities": [{"quantity": "the peak stress, in GPa", "methods_and_checks": ["The ideal strength is the first peak of the true stress against the engineering strain, along a path that keeps the cell's periodicity and the symmetry that the load leaves. It is an upper bound for a crystal with no defects, and real ones usually fail far below it. But where a guest's first peak comes at under 65% of the strain of the pure host's, its path is followed on, and a clearly higher peak is given in its place, unless the cell keeps a strain of over 5% along the load, or a change in energy of over 0.2 eV, once it's unloaded from there. Each functional followed its own path in VASP 6.6.1 (a patched build), but any value of HSE06's is an estimate from a single point. Earlier instabilities were tested only in the pure host. Values of this sort haven't been checked against measurements."], "members": [{"member": "1 of 32 Si sites", "note": "HSE06's estimate is rough, since on its coarser k-mesh the same estimate of r²SCAN's own stress is 9% off.", "r2SCAN": 20.4, "PBEsol": 19.4, "RPBE": 17.5, "HSE06": 21.3}, {"member": "1 of 16 Si sites", "note": "HSE06's estimate is rough, since on its coarser k-mesh the same estimate of r²SCAN's own stress is 12% off.", "r2SCAN": 19.1, "PBEsol": 18.2, "RPBE": 16.2, "HSE06": 20.8}, {"member": "1 of 8 Si sites", "note": "HSE06's estimate is rough, since on its coarser k-mesh the same estimate of r²SCAN's own stress is 10% off.", "r2SCAN": 18.2, "PBEsol": 17.4, "RPBE": 15.3, "HSE06": 19.6}], "agreement": {"margin": 0.2, "all methods": {"on_each_member's_sign": {"agree": 3, "disagree": 0}, "on_each_pair's_order": {"agree": 3, "disagree": 0}}, "PBEsol against r2SCAN": {"on_each_member's_sign": {"agree": 3, "disagree": 0}, "on_each_pair's_order": {"agree": 3, "disagree": 0}, "mean_difference": -0.9, "mean_absolute_difference_as_percent_of_the_mean_size": 4.7, "mean_absolute_difference_in_changes_between_members_as_percent_of_their_mean_size": 9.1}, "RPBE against r2SCAN": {"on_each_member's_sign": {"agree": 3, "disagree": 0}, "on_each_pair's_order": {"agree": 3, "disagree": 0}, "mean_difference": -2.9, "mean_absolute_difference_as_percent_of_the_mean_size": 15.1, "mean_absolute_difference_in_changes_between_members_as_percent_of_their_mean_size": 0.0}, "HSE06 against r2SCAN": {"on_each_member's_sign": {"agree": 3, "disagree": 0}, "on_each_pair's_order": {"agree": 3, "disagree": 0}, "mean_difference": 1.33, "mean_absolute_difference_as_percent_of_the_mean_size": 6.9, "mean_absolute_difference_in_changes_between_members_as_percent_of_their_mean_size": 36.4}}}, {"quantity": "the peak stress's change from the pure host's, in per cent", "methods_and_checks": ["The ideal strength is the first peak of the true stress against the engineering strain, along a path that keeps the cell's periodicity and the symmetry that the load leaves. It is an upper bound for a crystal with no defects, and real ones usually fail far below it. But where a guest's first peak comes at under 65% of the strain of the pure host's, its path is followed on, and a clearly higher peak is given in its place, unless the cell keeps a strain of over 5% along the load, or a change in energy of over 0.2 eV, once it's unloaded from there. Each functional followed its own path in VASP 6.6.1 (a patched build), but any value of HSE06's is an estimate from a single point. Earlier instabilities were tested only in the pure host. Values of this sort haven't been checked against measurements."], "members": [{"member": "1 of 32 Si sites", "note": "HSE06's estimate is rough, since on its coarser k-mesh the same estimate of r²SCAN's own stress is 9% off.", "r2SCAN": -4.5, "PBEsol": -3.9, "RPBE": -4.8}, {"member": "1 of 16 Si sites", "note": "HSE06's estimate is rough, since on its coarser k-mesh the same estimate of r²SCAN's own stress is 12% off.", "r2SCAN": -10.5, "PBEsol": -10.2, "RPBE": -11.9}, {"member": "1 of 8 Si sites", "note": "HSE06's estimate is rough, since on its coarser k-mesh the same estimate of r²SCAN's own stress is 10% off.", "r2SCAN": -14.7, "PBEsol": -14.2, "RPBE": -16.4}], "agreement": {"margin": 2.0, "all methods": {"on_each_member's_sign": {"agree": 3, "disagree": 0}, "on_each_pair's_order": {"agree": 3, "disagree": 0}}, "PBEsol against r2SCAN": {"on_each_member's_sign": {"agree": 3, "disagree": 0}, "on_each_pair's_order": {"agree": 3, "disagree": 0}, "mean_difference": 0.467, "mean_absolute_difference_as_percent_of_the_mean_size": 4.7, "mean_absolute_difference_in_changes_between_members_as_percent_of_their_mean_size": 2.9}, "RPBE against r2SCAN": {"on_each_member's_sign": {"agree": 3, "disagree": 0}, "on_each_pair's_order": {"agree": 3, "disagree": 0}, "mean_difference": -1.13, "mean_absolute_difference_as_percent_of_the_mean_size": 11.4, "mean_absolute_difference_in_changes_between_members_as_percent_of_their_mean_size": 13.7}}}]}